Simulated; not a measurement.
{"series": "Core-level shifts of the host's atoms around a guest on a site of O next to P on a site of Si in hafnon, HfSiO₄", "what_changes": "the guest and the charge, and with them at times the shape or the kind of site", "about": "These values are gathered from the members' own records, and the series may have further members that aren't given here. A pair of members is compared in the methods that have both. The methods disagree on it if two put it in opposite orders, each by more than any stated margin, and it's otherwise too close to tell if one is within that margin. Signs are counted likewise. A percentage is null where the mean size is within the margin. Agreement between methods doesn't show that they're right.", "quantities": [{"quantity": "the Hf 4f shift of the defect's own Hf, or else of the one whose bonds it changes most, or if our count of bonds finds none, of the one within 5.5 Å that has the largest initial-state shift, against its own site in the perfect crystal (or, if it's on none, the mean of the sites), in eV", "methods_and_checks": ["Each is a ΔSCF shift in VASP, with a whole core hole, on r²SCAN's structure in a cell of 180 sites, and is positive for a higher binding energy. A small v is a vacancy. This method missed its lab check: r²SCAN's shifts of hosts' atoms were a mean 56% off those measured for the same bonds at surfaces, at interfaces and in films, mostly too large at charged defects and too small at neutral ones, and its shifts of guests were 89% off. That of Si–H in silicon had the wrong sign, and no metal's line was checked. In our tests on a few gas molecules, this PAW file for Hf, with its frozen core, made Hf 4f shifts from the HfO₂ molecule's line about 0.3 eV (19%) larger than all-electron ΔSCF's in PySCF."], "members": [{"member": "F_O–P_Si(0)", "note": "The Hf is on or near a site of its own, 2.2 Å from the nearest part of the defect, and has 7 O at 2.10 to 2.26 Å and 1 F at 2.20 Å. Another Hf's initial-state shift in r²SCAN is the other way, -0.29 eV against this one's +0.11.", "r²SCAN": 0.1, "HSE06": 0.13, "PBEsol": 0.1}, {"member": "N_O–P_Si(-2)", "note": "The Hf is on or near a site of its own, 2.1 Å from the nearest part of the defect, and has 7 O at 2.03 to 2.45 Å and 1 N at 2.14 Å.", "r²SCAN": -1.52, "HSE06": -1.56, "PBEsol": -1.44}, {"member": "N_O–P_Si(0)", "note": "The Hf is on or near a site of its own, 2.1 Å from the nearest part of the defect, and has 1 N at 2.11 Å and 7 O at 2.12 to 2.30 Å.", "r²SCAN": -0.42, "HSE06": -0.43, "PBEsol": -0.4}], "agreement": {"margin": 0.1, "all methods": {"on_each_member's_sign": {"agree": 2, "disagree": 0, "too_close_to_tell": 1}, "on_each_pair's_order": {"agree": 3, "disagree": 0}}, "HSE06 against r²SCAN": {"on_each_member's_sign": {"agree": 2, "disagree": 0, "too_close_to_tell": 1}, "on_each_pair's_order": {"agree": 3, "disagree": 0}, "mean_difference": -0.00667, "mean_absolute_difference_as_percent_of_the_mean_size": 3.9, "mean_absolute_difference_in_changes_between_members_as_percent_of_their_mean_size": 4.3}, "PBEsol against r²SCAN": {"on_each_member's_sign": {"agree": 2, "disagree": 0, "too_close_to_tell": 1}, "on_each_pair's_order": {"agree": 3, "disagree": 0}, "mean_difference": 0.0333, "mean_absolute_difference_as_percent_of_the_mean_size": 4.9, "mean_absolute_difference_in_changes_between_members_as_percent_of_their_mean_size": 4.9}}}]}